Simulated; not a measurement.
{"material": "I4/mmm Sr₂ZnN₂(001) on I4/mmm BaO₂(001)", "family": "junctions of semiconductors and insulators", "design": {"substrate": "BaO2", "film": "Sr2ZnN2", "fit": 1}, "method": "One abrupt interface between two stoichiometric slabs in vacuum, at 0 K, with the film strained to the substrate. Indices are on the axes of each space group's standard setting. Each crystal was relaxed beforehand in r²SCAN+rVV10 in VASP. The learned potential PET-MAD ranked its faces and endings, and with D3 chose the arrangement, and but for magnetic metals and some other magnets set the film's thinning and inner displacements and each slab's far face, which DFT holds as they are. r²SCAN+rVV10 in our DFT code (PAW, 480 eV, dipole correction) relaxed up to 6 Å on each side of the interface, and the same atoms of each slab alone, for up to three pairs of endings. The values are those of the pair with the highest work of separation less the cost of its two cuts, which is the potential's less what the bare slabs gain in DFT. Band edges are those of the unstrained bulk crystals in HSE06, plus any spin–orbit shift from r²SCAN in VASP, lined up by the atoms' potentials in each slab's middle, and followed to the interface along any field there.", "check_against_measurements": {"summary": "The valence offsets were compared with published measurements on 103 pairs, whatever face was measured, and the conduction offsets on 40, many of them derived from measured gaps. They were 0.91 and 0.93 eV off (root mean square). Half of the valence offsets were within 0.38 eV, but 19 missed by over 1 eV, and the worst by 3.9 eV. Sorted afterwards, those with a face that is said to be made neutral by a partly filled plane, or with a warning of a field, did no better than predicting no change, and those with a gap of over 6 eV were about 1.2 eV off. The work and the dipole are unchecked. About a fifth of the library was added after this comparison: most of its magnets, ordered alloys and semimetals, every crystal of over 24 atoms, and those with Pr, Nd or a noble gas.", "properties": {"valence offset": {"bar": "missed, with a mean error in a change of 0.92 eV, against a bar of 0.35 and 1.76 for predicting no change", "least_change_taken_as_resolved": "0.95 eV"}, "conduction offset": {"bar": "missed, with a mean error in a change of 0.70 eV, against a bar of 0.35 and 1.42 for predicting no change", "least_change_taken_as_resolved": "0.95 eV"}}}, "known_limit": "Our DFT code often warns that a k-mesh, which is shifted off Γ, lacks the crystal's symmetry. For 107 bulk crystals with that warning, the HSE06 gaps were within 0.1 eV of VASP's. Its effect on the slabs is untested.", "warnings": ["Nothing tests how far the two crystals would react in time, or whether this interface could be grown. Other faces, endings or oxygen contents can give very different values."], "caution": "Some of these results are doubtful; see the notes after them.", "substrate": {"formula": "BaO2", "space_group": "I4/mmm", "lattice_lengths_A": [3.79, 3.79, 6.813], "face": "(001)", "cells_in_the_ending": 1, "outer_planes_before_relaxing": "O, Ba at 0.7 Å, O at 1.5 Å", "on_the_relaxed_bare_face": "each element's outermost atom lies at a depth of 0.0 Å for O and 0.8 Å for Ba", "hse06_gap_eV": 3.86, "r2scan_rvv10_gap_without_spin_orbit_coupling_eV": 2.68, "spin_orbit_coupling_included": true, "bare_ionisation_energy_eV": 5.54, "bare_electron_affinity_eV": 1.68}, "film": {"formula": "Sr2ZnN2", "space_group": "I4/mmm", "lattice_lengths_A": [3.841, 3.841, 12.784], "face": "(001)", "cells_in_the_ending": 1, "outer_planes_before_relaxing": "SrN, Zn at 2.0 Å", "on_the_relaxed_bare_face": "each element's outermost atom lies at a depth of 0.0 Å for Sr, 0.3 Å for N and 2.1 Å for Zn", "note": "The lattice lengths are the unstrained crystal's, and the bare levels the strained film's.", "hse06_gap_eV": 1.62, "r2scan_rvv10_gap_without_spin_orbit_coupling_eV": 1.08, "spin_orbit_coupling_included": true, "bare_ionisation_energy_eV": 2.08, "bare_electron_affinity_eV": 0.46}, "fit": "1 cell of Sr₂ZnN₂(001) on 1 of BaO₂(001), with [100] along [100], in 14.4 Å² and 38 atoms; the film is strained by −1.3% and −1.3% in the plane and +0.8% along its normal", "values": {"valence_offset_eV": 2.45, "conduction_offset_eV": 0.22, "work_of_separation_J_per_m2": 1.16, "shortest_distance_across_A": 2.36, "interface_dipole_eV": -1.01, "alignment": "staggered (type II), with the lower conduction edge in BaO₂ and the higher valence edge in Sr₂ZnN₂"}, "standard_errors": {}, "definitions": {"valence_offset_eV": "The film's valence edge less the substrate's.", "conduction_offset_eV": "The film's conduction edge less the substrate's.", "work_of_separation_J_per_m2": "The energy to part the interface into two relaxed slabs, with the film still strained.", "shortest_distance_across_A": "The shortest distance between an atom of the substrate and one of the film.", "interface_dipole_eV": "How far joining raises the film's levels against the substrate's, from where a common vacuum level puts them."}, "search": ["the learned potential PET-MAD, with D3's dispersion, relaxed 32 placings, and has a work of separation of 1.13 J/m² for this one", "BaO₂ ends, before relaxing and in one cell of its face, in O, Ba at 0.7 Å, O at 1.5 Å", "Sr₂ZnN₂ ends, before relaxing and in one cell of its face, in SrN, Zn at 2.0 Å"], "other_endings": [], "bonding": "shortest distance across 2.36 Å (Sr–O, the film's atom first); contacts within 1.17 times their covalent radii and 0.7 Å of both atoms' shortest: Sr–O 7.0 per nm² at 2.36 Å, N–Ba 7.0 per nm² at 3.16 Å", "structure": {"cell_A": [[3.79, 0.0, 0.0], [0.0, 3.79, 0.0], [0.0, 0.0, 57.6]], "symbols": "O Ba O O Ba O O Ba O O Ba O O Ba O O Ba O Sr N Zn N Sr Sr N Zn N Sr Sr N Zn N Sr Sr N Zn N Sr", "substrate_atoms": 18, "positions_from_the_learned_potential_A": [[3.79, 3.78, 6.67], [1.89, 1.88, 7.43], [3.78, 3.78, 8.17], [1.89, 1.9, 10.07], [3.79, 3.78, 10.81], [1.9, 1.9, 11.55], [3.79, 3.79, 13.47], [1.9, 1.9, 14.21], [0.0, 0.0, 14.96], [1.9, 1.9, 16.87], [0.0, 0.0, 17.62], [1.9, 1.9, 18.36], [3.79, 3.79, 20.28], [1.9, 1.89, 20.97], [0.01, 0.0, 21.77], [1.9, 1.91, 23.66], [0.01, 0.0, 24.39], [1.91, 1.9, 25.13], [0.06, 3.77, 50.93], [1.95, 1.88, 50.62], [1.95, 1.88, 48.8], [1.95, 1.88, 46.97], [0.05, 3.77, 46.78], [1.95, 1.88, 44.42], [0.06, 3.77, 44.21], [0.06, 3.77, 42.38], [0.06, 3.77, 40.56], [1.95, 1.88, 40.35], [0.06, 3.77, 37.98], [1.95, 1.88, 37.77], [1.95, 1.88, 35.94], [1.95, 1.88, 34.12], [0.06, 3.77, 33.91], [1.95, 1.88, 31.54], [0.06, 3.77, 31.36], [0.03, 3.78, 29.55], [0.01, 3.79, 27.74], [1.91, 1.89, 27.51]], "relaxed_positions_A": [[3.79, 3.78, 6.67], [1.89, 1.88, 7.43], [3.78, 3.78, 8.17], [1.89, 1.9, 10.07], [3.79, 3.78, 10.81], [1.9, 1.9, 11.55], [3.79, 3.79, 13.47], [1.9, 1.9, 14.21], [0.0, 0.0, 14.96], [1.9, 1.9, 16.87], [0.0, 0.0, 17.62], [1.9, 1.9, 18.36], [3.79, 3.79, 20.28], [1.9, 1.89, 21.02], [0.0, 0.0, 21.77], [1.9, 1.9, 23.68], [0.01, -0.0, 24.49], [1.91, 1.89, 25.15], [0.05, 3.78, 50.88], [1.94, 1.88, 50.57], [1.94, 1.88, 48.75], [1.93, 1.88, 46.92], [0.04, 3.78, 46.73], [1.94, 1.88, 44.37], [0.04, 3.78, 44.16], [0.04, 3.78, 42.33], [0.04, 3.78, 40.51], [1.94, 1.88, 40.3], [0.04, 3.78, 37.93], [1.94, 1.88, 37.72], [1.94, 1.88, 35.89], [1.94, 1.88, 34.07], [0.04, 3.78, 33.86], [1.93, 1.88, 31.51], [0.04, 3.78, 31.29], [0.03, 3.78, 29.47], [0.01, 3.79, 27.65], [1.91, 1.89, 27.51]], "largest_force_eV_per_A": 0.074}, "notes_on_the_results": {"warnings": ["Alone, the slab of Sr₂ZnN₂ has states deep in its gap, as a face that isn't fully reconstructed does. Its bare levels, the dipole and the work may therefore be far from a real surface's, and so may the line-up where the crystals hardly bond."]}, "run_times": ["structure search with the learned potential PET-MAD and D3 (38 atoms): 69 s on 16 vCPUs (Intel Xeon).", "r²SCAN+rVV10 potentials and edges of a bulk crystal in our DFT code, 2 runs (3 to 5 atoms): 4 s each on 16 vCPUs (AMD EPYC, Intel Xeon).", "HSE06 band edges of a bulk crystal in our DFT code, 2 runs (3 to 5 atoms): 6 to 8 s each on 16 vCPUs (AMD EPYC).", "r²SCAN+rVV10 relaxation of a slab in our DFT code, 3 runs (18 to 38 atoms): 21 to 70 s each on 16 vCPUs (AMD EPYC, Intel Xeon).", "r²SCAN+rVV10 single point of a slab in our DFT code (38 atoms): 110 s on 16 vCPUs (AMD EPYC).", "r²SCAN+rVV10 single point of a slab in our DFT code, 2 runs (18 to 20 atoms): 11 to 33 s each on 16 vCPUs (AMD EPYC)."]}